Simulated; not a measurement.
{"formula": "Y2Pt9Al16", "space_group": "Immm", "property": "plasma frequency and Fermi velocity", "method": {"name": "r²SCAN", "program": "The DFT code and BoltzTraP2 26.3.1", "known_error": "In our tests on 28 metals, its plasma frequencies missed the measured ones by 13% in the median and were mostly too high, most of all in the magnets Fe and FeSn, at 1.7 and 2.6 times the measured."}, "notes": ["BoltzTraP2 interpolated the bands from 1504 irreducible k-points. The sums over the Fermi surface are at 300 K, without spin–orbit coupling. The plasma frequency is Drude's, unscreened. All electrons are taken to have one mean free path λ, which isn't calculated. Correlations that make electrons heavier are left out."], "structure": {"cell": {"a": 4.119, "b": 11.932, "c": 18.186}, "sites": [["Y", "4i", 0, 0, 0.2283], ["Pt", "2a", 0, 0, 0], ["Pt", "4h", 0, 0.2489, 0.5], ["Pt", "4j", 0.5, 0, 0.3738], ["Pt", "8l", 0, 0.3162, 0.3399], ["Al", "4g", 0, 0.3864, 0], ["Al", "4j", 0.5, 0, 0.0881], ["Al", "8l", 0, 0.1191, 0.3913], ["Al", "8l", 0, 0.1704, 0.0799], ["Al", "8l", 0, 0.3088, 0.2044]], "relaxed_in": "r²SCAN", "starting_structure": "a guess, made by putting other elements into another crystal's structure, and relaxing or resizing it with learned potentials"}, "values": {"plasma_frequency_eV": 3.98, "rms_fermi_velocity_1e5_m_per_s": 6.47, "resistivity_times_mean_free_path_1e-16_ohm_m2": 21.6, "lowest_plasma_frequency_eV": 2.13, "highest_plasma_frequency_eV": 5.78, "resistivity_times_mean_free_path_along_best_axis_1e-16_ohm_m2": 10.9, "resistivity_times_mean_free_path_along_worst_axis_1e-16_ohm_m2": 62.3}, "ground_state": {"method": "r²SCAN", "program": "dft", "energy_above_hull_meV_per_atom": 12, "magnetic_order": "none"}, "notes_on_the_results": {"notes": ["The plasma frequency is 5.78 eV along a, 3.09 along b and 2.13 along c, with a root mean square of 3.98. On their own k-mesh, these sums have 0.24 states per eV and atom at the Fermi level.", "The resistivity times λ is 10.9 × 10⁻¹⁶ Ω m² along a, 31.8 along b and 62.3 along c, with a harmonic mean of 21.6."]}, "run_times": {"this_property": ["r²SCAN single point with band energies, 11 runs (27 atoms, 144 k-points): from 20 s (bands at 44 k-points) to 81 s (bands at 502 k-points) on 16 vCPUs (AMD EPYC), summing to 11 min.", "BoltzTraP2, band interpolation and Boltzmann transport, 5 runs (27 atoms): from 6 s (12 bands, 44 irreducible k-points) to 21 s (13 bands, 1,504 irreducible k-points) on 4 vCPUs (AMD EPYC), summing to 49 s.", "Together these used 2.9 vCPU-hours."]}}